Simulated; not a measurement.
{"formula": "Sr7Ru6O21", "space_group": "R3", "property": "magnetic ground state among collinear orders", "method": {"name": "r²SCAN", "program": "dft", "known_error": "On oxides and halides that come out as metals without a U in our tests, it told rightly whether a magnet has a net moment or is an antiferromagnet in 25 of 44, and gave moments to 32 of 38 that have no magnetic order. Its competing phases and elements may have used one too. Put on one zero, their energies agreed within 0.13 meV per atom in nine of ten, but about one magnetic run in fifty ended in another state."}, "notes": ["The moments are spins alone, and a site's is that within a sphere whose radius is about 0.4 of its atom's shortest bond. That holds only a third to three quarters of a 4d or 5d ion's spin.", "A label such as Ru5 counts that element's sites, in the structure's order.", "Without a U, r²SCAN can turn an insulating oxide or halide with moments into a metal.", "r²SCAN can give a metal moments that are too large, or that the real one lacks, and can choose the wrong order."], "caution": "Some of these results are doubtful; see the notes after them.", "structure": {"cell": {"a": 5.566, "c": 47.293}, "sites": [["Sr", "3a", 0, 0, 0], ["Sr", "3a", 0, 0, 0.0852], ["Sr", "3a", 0, 0, 0.2323], ["Sr", "3a", 0, 0, 0.468], ["Sr", "3a", 0, 0, 0.6156], ["Sr", "3a", 0, 0, 0.7021], ["Sr", "3a", 0, 0, 0.8503], ["Ru", "3a", 0, 0, 0.1601], ["Ru", "3a", 0, 0, 0.3055], ["Ru", "3a", 0, 0, 0.3956], ["Ru", "3a", 0, 0, 0.5405], ["Ru", "3a", 0, 0, 0.7788], ["Ru", "3a", 0, 0, 0.9222], ["O", "9b", 0.0034, 0.5333, 0.991], ["O", "9b", 0.004, 0.4616, 0.6107], ["O", "9b", 0.0035, 0.5483, 0.4705], ["O", "9b", 0.1215, 0.3348, 0.1841], ["O", "9b", 0.1241, 0.7883, 0.5641], ["O", "9b", 0.128, 0.3361, 0.4234], ["O", "9b", 0.1371, 0.8003, 0.0431]], "relaxed_in": "r²SCAN", "starting_structure": "a guess, made by putting other elements into another crystal's structure, and relaxing or resizing it with learned potentials"}, "values": {"magnetic_order": "ferrimagnetic", "kind_of_order_is_decided_in_this_method": true, "net_moment_μB_per_formula_unit": 4.0, "magnetisation_T": 0.11, "site_moments_μB": {"Ru5": 1.32, "Ru6": -1.35, "Ru4": 1.12, "Ru1": 1.12, "Ru3": -1.27, "Ru2": 1.25, "O4": 0.2, "O6": 0.11, "O2": -0.13, "O3": 0.18, "O7": -0.22, "O1": 0.23}, "spin_polarisation_at_fermi_level_percent": -100, "whole_band_gap_of_the_insulating_spin_eV": 0.74, "list_of_orders_from_another_structure_or_filling": [{"order": "the ground state's order (spins opposed in none of the Ru–Ru pairs at 3.91 Å, half at 3.94 Å, all at 3.99 Å and all at 4.26 Å)", "energy_meV_per_magnetic_atom": -54}, {"order": "spins opposed in none of the Ru–Ru pairs at 3.91 Å, all at 3.94 Å, all at 3.99 Å and all at 4.26 Å", "energy_meV_per_magnetic_atom": -45}, {"order": "spins opposed in none of the Ru–Ru pairs at 3.91 Å, none at 3.94 Å, all at 3.99 Å and none at 4.26 Å", "energy_meV_per_magnetic_atom": -44}, {"order": "spins opposed in none of the Ru–Ru pairs at 3.91 Å, all at 3.94 Å, all at 3.99 Å and none at 4.26 Å", "energy_meV_per_magnetic_atom": -35}, {"order": "parallel spins", "energy_meV_per_magnetic_atom": 0}, {"order": "spins opposed in all of the Ru–Ru pairs at 3.91 Å, all at 3.94 Å, all at 3.99 Å and all at 4.26 Å", "energy_meV_per_magnetic_atom": 17.3}]}, "ground_state": {"method": "r²SCAN", "program": "dft", "energy_above_hull_meV_per_atom": 4}, "notes_on_the_results": {"notes": ["By their coarse meshes of k-points, the list's energies can be several meV off.", "The runs in the list of orders had another structure, spin state or filling of the orbitals than the ground state, so their energies don't measure the coupling of its spins.", "The polarisation is averaged over about 0.1 eV, and is negative since it favours the minority spin.", "The crystal's structure is within 0.1 Å of space group R32.", "The crystal's relaxation began in space group R-3 with 34 atoms in the primitive cell, and didn't keep that symmetry.", "Spins are parallel out to 3.91 Å, and opposed in all of the Ru4–Ru6 pairs at 3.94 Å and in all of the Ru2–Ru6 pairs at 3.99 Å. The pairs that O bridges at over 140° are Ru–O–Ru at 3.91 Å (165°), all parallel; Ru–O–Ru at 3.94 Å (165 to 166°), half opposed; and Ru–O–Ru at 3.99 Å (166°), all opposed.", "This is the lowest state found from 55 collinear starts. The list's distances and energies, per Ru, are from rougher runs with fewer k-points, on one structure from earlier in the search, far from the final one. With the two compared states relaxed and with the full k-points, this state lies 37 meV per Ru below parallel spins. The list leaves out further states, from −11.7 up.", "Parallel spins gain 30 meV per Ru by a distortion that changes the crystal's symmetry, to which an opposed order led, and the comparison allows for that.", "It is a half-metal, with its gap in the majority spin.", "The ground state leaves out spin–orbit coupling, which is strong on Ru, and can change or remove the moments, and with them the order and any gap."]}}